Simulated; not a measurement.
{"film": "amorphous InGaZnO₄ of low density (4.75 g/cm³)", "defect": "a doubly ionised oxygen vacancy", "series": "Oxygen vacancies in whole cells of amorphous In–Ga–Zn oxides, from film to film", "method": "Plane-wave PAW DFT in our DFT code, at the one k-point (¼, ¼, ¼) and at the film's own fixed lattice. r²SCAN found the structures, with the middle of a smooth cutoff at 330 eV in the searches and then at 540 eV. HSE06, DD-PBE0 and HISS are single points at those structures, at 510 eV. DD-PBE0 has 1/ε∞ = 0.337 of exact exchange, by the film's calculated ε∞, and HISS is a double range-separated hybrid. An even number of electrons was relaxed without spin, and then tested for a lower magnetic state in r²SCAN, but not in the hybrids. \"HSE06, relaxed\" has each structure converged again in HSE06. The search alone was at the k-point (½, ½, ½). A site is named by the metals about its O in the perfect film. A vacancy's site is the O's place that is left over when all O are matched to those by the least movement. The vacancy was relaxed at every O, and again with each near O halfway into it. Further starts came from a learned potential, which relaxed nine hard shakes at every O, and annealed the 16 lowest sites for 16 ps at up to 900 K. The neutral vacancy was relaxed at every O and about the lowest ionised forms, with metals drawn together, but had no anneal of its own, which may raise the level. A neutral form counts only if it keeps its electrons, though one that gives them to the conduction band may lie lower. A minimum or a hop wasn't kept if its atoms that move over 0.5 Å (16 or more, for a neutral form) form a chain across the cell, and so join their own images. A glass can relax for good when it's disturbed. So at low or limiting minima the defect was undone and the film relaxed, and any gain of over 0.05 eV was added back there, and at each minimum that is nearer to that film than to the first. That test can miss a gain, so a low site may still owe some of its depth to one. It can also find a gain that a form hadn't taken, which puts that form too high. A vacancy's O was put back in its own place and in other holes, 24 of them for the lowest sites. Hops between those minima were then tried in rounds, the likeliest to carry the flow first, by nudged elastic bands, and each saddle was converged and relaxed down both sides. It gets the lesser of their gains, and lies no lower than either. A converged elastic band also joins its own ends, at its top, and a low one that failed to was run longer, with twice the images. A band can step over a narrow saddle or a gain, or pass through a minimum or a hop that spans the cell, and so may join its ends too low. A minimum's chain across the cell was counted from the first film. But once the search had ended, up to two refused minima of charge +2 were tested further, if they lay over 0.05 eV under the lowest and had no chain as counted from a film that had relaxed for good. Each was kept if it stayed that low after more tests for a gain, and also after allowing for its change against plain vacancies in a cell four times as large. A gain that those tests found was also added back at any kept minimum that is nearer to its film than to every earlier one. The long-range barrier is the top of the lowest way that was found from a site to its own periodic image, over the cell's lowest site, without the zero-point energy. The diffusivity D is that of one defect in equilibrium on the whole periodic network, as the mean of three axes. The search aims at the lowest way in any direction, so D is often that of one channel, which repeats from cell to cell. Rates are from harmonic transition-state theory with quantum modes and no thermal expansion, times Skodje and Truhlar's tunnelling factor for a parabolic barrier. A prefactor is one saddle's rate divided by exp(−barrier/kT), so it includes the zero-point energy, which the barrier leaves out. Every method's rate has r²SCAN's prefactor, in which any other mode within 15 cm⁻¹ of zero counts as 15. The modes are the whole cell's, at the search's settings. A site's share of the time includes its vibrations' free energy, and a rate from the lowest site counts only for that site's share. Only the sites and saddles that matter most were converged at 540 eV, and have their own hybrids and modes. The rest keep the search's energies, moved as those moved on average, though a hybrid can reorder them by a few tenths of an eV. A linear fit of ours, of the hybrids' energies to interatomic distances, then picked any further minima of charge +2 that a hybrid might put under the lowest, and up to three of those were converged too. One was passed over if it lay in another relaxed film, or if its own or a neighbour's undoing showed a gain in r²SCAN, or by that fit one of over half its depth in a hybrid. No value is the fit's. It also picked saddles to converge, where their assumed heights made a hybrid's way across seem too low or too high. A step's free energy is never taken as lower than that of either end. Where unconverged minima more than halved D in that way, the weightiest were converged too. A missed hop would make D too low, and a missed deeper site too high. A real film also has rarer and deeper sites than one cell, and other defects that trap, so fewer defects should move more slowly there. A formation energy has the Fermi level at the same method's conduction edge, with the atoms at rest, counts O from ½O₂ and H from ½H₂, and has Kumagai and Oba's correction for a charge's images, as the mean over the cell's converged structures at that charge. The level is the Fermi level at which the lowest forms that were found at the two charges tie, wherever they lie in the cell. It's counted from that edge, so one in the gap is negative. D is the vacancy's, as the net flow of O that it carries, and not a tracer's. D at the edge is for the Fermi level at the conduction edge, if the ionised vacancy freely becomes the cell's lowest neutral one, which is assumed not to move. That one's hops would raise it, and a lower neutral form would lower it. It leaves out the charge +1, and the change in vibrations between those two. In, Ga and Zn count as bonded to O within 2.65, 2.35 and 2.5 Å, and to H within 2.45, 2.2 and 2.25. A bond to O is broken or made if it passes that by 0.15 Å on both sides.", "film's_making": "The film is modelled by 8 cubic, periodic and stoichiometric cells of 168 atoms, with no surface and no hydrogen of their own. A learned potential cooled each from a melt, at 10 K/ps from 1,900 to 700 K, in a swollen box that it then released, which left it less dense, with wider voids. r²SCAN relaxed the cells to zero pressure, though a cube keeps a shear stress of about 1 GPa, and aged them: it put a vacancy (neutral, and +2) or a proton at each O, or a hydride beside each metal atom, relaxed, undid that and relaxed again, and kept any form that was over 0.04 eV lower with no O–O or metal–metal bond. A wider search can still find lower ones. A sputtered or ALD film isn't made so, and its structure may differ.", "known_errors": "An ionised vacancy's change fills much of so small a cell, so one cell's figures are rough. In six cells of different compositions, r²SCAN's search went on with more starts at every O, about 65% more hops and a longer anneal at 1,000 K. That found a lower way across in three, by 0.10 to 0.32 eV, and moved the barrier by 0.13 eV (root mean square; 9%) and D at 300 °C by 0.9 of a decade. In 12 cells the lowest site and the two weightiest saddles were converged again in a cell eight times as large, in r²SCAN at the lower cutoff and with no new search. The heights of 19 saddles moved by 0.27 eV (root mean square; 19% of the mean barrier), and by up to 0.8, while 5 didn't converge. None of those cells was of lowered density. A minimum that is nearer to several relaxed films than to the first takes the greatest of their gains, which may be too much. At the search's own sites every method takes r²SCAN's gain, which the lowest has in about a third of the cells. Some of a site's depth in a hybrid may be a gain of the film's that r²SCAN lacks. The remaining tests were of single hops in such films. At the full cutoff and with opposite finite differences, 12 hops' r²SCAN prefactors moved by 0.08 of a decade (root mean square; 20%), but the harmonic approximation itself wasn't tested. At the same structures, 31 r²SCAN barriers differed in VASP by 0.05 eV (root mean square; 6%). Against the RPA at the same structures, 36 barriers of defects with H were on average 12% lower in r²SCAN, and 7 to 8% in HSE06 and DD-PBE0, while HISS's scattered by 12%. For 24 of bare vacancies, the root mean square difference was 5% in HSE06 and DD-PBE0, 10% in r²SCAN and 14% in HISS.", "lab_check": "We found no measured barrier or rate that is known to be this defect's, so these values are unchecked. Models of films' anneals and transistors' drift that were built on like calculations have missed their tests against measurements.", "cell": {"name": "cell 3", "atoms": "In24 Ga24 Zn24 O96", "side_Å": 13.65, "film's_density_g/cm³": 4.75, "defects_per_cm³": "4e+20"}, "search": "671 relaxations and 675 tried hops gave 530 minima and 332 saddles that were kept. Of those, 2 sites and 11 tops were converged at 540 eV and kept, which in r²SCAN at 300 °C have 99% of the defect's time and 85% of the resistance. The main ones are given.", "lowest_sites": [{"site": "O 123 (In3)", "film's_change": {"furthest_move": "O by 1.54 Å", "move_over_0.5_Å": "10 O, 5 Zn and 5 In", "bonds_broken": "3 In–O and 4 Zn–O", "bonds_made": "5 In–O, 1 Ga–O and 2 Zn–O"}, "over_the_lowest_eV": {"r²SCAN": 0.0, "HSE06": 0.0, "DD-PBE0": 0.0, "HISS": 0.0, "HSE06, relaxed": 0.0}, "share_of_the_defect's_time_in_r²SCAN": {"100 °C": "100%", "400 °C": "92%"}}, {"site": "O 123 (In3)", "film's_change": {"furthest_move": "O by 2.08 Å", "move_over_0.5_Å": "10 O, 4 Zn and 2 In", "bonds_broken": "2 In–O and 7 Zn–O", "bonds_made": "5 In–O, 1 Ga–O and 3 Zn–O"}, "over_the_lowest_eV": {"r²SCAN": 0.29, "HSE06": 0.24, "DD-PBE0": 0.23, "HISS": 0.2, "HSE06, relaxed": 0.26}, "share_of_the_defect's_time_in_r²SCAN": {"100 °C": "0%", "400 °C": "4%"}}], "lowest_way_across_in_r²SCAN": {"steps": 18, "sites": "O 93 (In2GaZn), O 148 (In2Ga2), O 96 (InGa2), O 144 (InZn3), O 128 (InGaZn), O 124 (In2Zn), O 118 (In2Zn2), O 119 (InZn3), O 130 (In2Zn2), O 93 (In2GaZn)"}, "limiting_steps": [{"step": "O moves into the vacancy", "top": "a saddle", "sites": ["InZn3", "InGaZn"], "O_moves_Å": 3.32, "film's_change": {"furthest_move": "O by 3.32 Å", "move_over_0.5_Å": "6 O, 3 Zn and 1 In", "bonds_broken": "2 In–O, 2 Ga–O and 2 Zn–O", "bonds_made": "3 In–O, 2 Ga–O and 3 Zn–O"}, "moving_O's_metals": "Zn at 1.87 Å (3 O), Ga at 1.91 Å (5 O), Zn at 2.11 Å (5 O)", "imaginary_wavenumber_cm⁻¹": 69, "over_the_lowest_site_eV": {"r²SCAN": 1.69, "HSE06": 1.69, "DD-PBE0": 1.85, "HISS": 1.99}, "prefactor_from_r²SCAN's_lowest_site_THz": {"100 °C": 1500.0, "200 °C": 1200.0, "300 °C": 1100.0, "400 °C": 1000.0}, "share_of_the_network's_resistance_in_r²SCAN": {"100 °C": "79%", "400 °C": "55%"}}, {"step": "the film rearranges about the defect", "top": "a saddle", "sites": ["InZn3", "In2Zn2"], "O_moves_Å": 0.86, "film's_change": {"furthest_move": "O by 0.86 Å", "move_over_0.5_Å": "1 O and 1 Zn", "bonds_broken": "1 Zn–O", "bonds_made": "2 Zn–O"}, "moving_O's_metals": "Zn at 2.03 Å (4 O), In at 2.10 Å (5 O), Zn at 2.21 Å (4 O), Zn at 2.23 Å (4 O)", "atoms_within_3.5_Å_of_the_moving_O_xyz": "O 0.00 0.00 0.00; Zn -1.28 -1.24 0.97; In 0.12 -1.23 -1.69; Zn 0.79 0.88 1.86; Zn 1.84 0.96 -0.82; Zn -1.74 1.97 0.03; O -0.72 2.08 1.58; O -2.02 -1.71 -0.79; O 2.51 1.22 0.90; O 2.22 -0.82 -1.74; O 1.30 1.91 -2.39; O -0.56 -3.00 1.55", "imaginary_wavenumber_cm⁻¹": 63, "over_the_lowest_site_eV": {"r²SCAN": 1.57, "HSE06": 1.54, "HISS": 1.67, "HSE06, relaxed": 1.55}, "prefactor_from_r²SCAN's_lowest_site_THz": {"100 °C": 58.0, "200 °C": 59.0, "300 °C": 60.0, "400 °C": 60.0}, "share_of_the_network's_resistance_in_r²SCAN": {"100 °C": "5%", "400 °C": "12%"}}, {"step": "the film rearranges about the defect", "top": "a saddle", "sites": ["In2Zn"], "O_moves_Å": 0.45, "film's_change": {"furthest_move": "Zn by 1.50 Å", "move_over_0.5_Å": "2 Zn", "bonds_broken": "3 Zn–O", "bonds_made": "2 Zn–O"}, "moving_O's_metals": "Zn at 2.08 Å (4 O), Zn at 2.10 Å (4 O), In at 2.15 Å (6 O), Zn at 2.18 Å (4 O)", "imaginary_wavenumber_cm⁻¹": 79, "over_the_lowest_site_eV": {"r²SCAN": 1.55, "HSE06": 1.56, "HSE06, relaxed": 1.58}, "prefactor_from_r²SCAN's_lowest_site_THz": {"100 °C": 34.0, "200 °C": 36.0, "300 °C": 38.0, "400 °C": 39.0}, "share_of_the_network's_resistance_in_r²SCAN": {"100 °C": "4%", "400 °C": "7%"}}, {"step": "the film rearranges about the defect", "top": "a saddle", "sites": ["In2Zn2"], "O_moves_Å": 1.17, "film's_change": {"furthest_move": "Zn by 1.51 Å", "move_over_0.5_Å": "2 Zn, 1 In and 2 O", "bonds_broken": "1 In–O and 2 Zn–O", "bonds_made": "1 In–O, 1 Ga–O and 1 Zn–O"}, "moving_O's_metals": "Zn at 1.97 Å (4 O), In at 2.15 Å (5 O), In at 2.38 Å (5 O), In at 2.55 Å (5 O)", "imaginary_wavenumber_cm⁻¹": 55, "over_the_lowest_site_eV": {"r²SCAN": 1.51}, "prefactor_from_r²SCAN's_lowest_site_THz": {"100 °C": 10.0, "200 °C": 11.0, "300 °C": 11.0, "400 °C": 11.0}, "share_of_the_network's_resistance_in_r²SCAN": {"100 °C": "1%", "400 °C": "2%"}, "sets_the_barrier_in": ["HSE06", "DD-PBE0", "HISS", "HSE06, relaxed"], "notes": ["Converging it again in HSE06 moved an atom by 1.4 Å, to another structure, so that has no value.", "Here or in a minimum beside it the film itself has relaxed for good, for which 0.15 eV, from the search, was added to every method's energy."]}, {"step": "the film rearranges about the defect", "top": "a saddle", "sites": ["In2GaZn"], "O_moves_Å": 1.0, "film's_change": {"furthest_move": "O by 1.00 Å", "move_over_0.5_Å": "1 O, 1 In, 1 Ga and 1 Zn", "bonds_broken": "1 In–O, 1 Ga–O and 1 Zn–O", "bonds_made": "1 In–O and 1 Ga–O"}, "moving_O's_metals": "Ga at 1.81 Å (4 O), In at 2.14 Å (5 O)", "atoms_within_3.5_Å_of_the_moving_O_xyz": "O 0.00 0.00 0.00; Ga 1.34 -0.40 -1.15; In -0.74 -1.98 0.28; Ga -1.00 1.18 -1.94; O 0.57 0.52 -2.62; O 0.97 -2.25 -1.21; O -2.54 0.62 -1.28; O -2.41 -1.12 1.27; In -2.78 0.85 0.83; O 3.11 0.05 -1.37", "imaginary_wavenumber_cm⁻¹": 102, "over_the_lowest_site_eV": {"r²SCAN": 1.59, "DD-PBE0": 1.56, "HISS": 1.52}, "prefactor_from_r²SCAN's_lowest_site_THz": {"100 °C": 1.8, "200 °C": 2.4, "300 °C": 2.7, "400 °C": 2.9}, "share_of_the_network's_resistance_in_r²SCAN": {"100 °C": "1%", "400 °C": "0%"}, "sets_the_barrier_in": ["r²SCAN"]}], "long-range_barrier_eV": {"r²SCAN": 1.59}, "its_range_across_methods": {"eV": 0.07, "percent_of_their_mean": 4}, "that_barrier_plus_the_lowest_site's_formation_energy_eV": {"r²SCAN": 4.02}, "plainly_relaxed_vacancies_over_the_lowest_site_in_r²SCAN_eV": {"least": 0.4, "median": 1.86}, "level_(+2/0)_between_the_lowest_forms,_from_the_conduction_edge_eV": {"r²SCAN": 0.04, "HSE06": -0.17, "DD-PBE0": -0.77, "HISS": -0.45, "HSE06, relaxed": -0.2}, "diffusivity": {"100 °C": {"log10_of_D_in_cm²/s": {"r²SCAN": -21.6, "HSE06": -21.6, "DD-PBE0": -23.0, "HSE06, relaxed": -21.7}, "range_in_decades": 1.8, "log10_of_D_at_the_edge": {"r²SCAN": -21.6, "HSE06": -26.2, "DD-PBE0": -43.7, "HISS": -35.5, "HSE06, relaxed": -27.1}}, "200 °C": {"log10_of_D_in_cm²/s": {"r²SCAN": -16.9, "HSE06": -16.9, "DD-PBE0": -18.2, "HISS": -18.7}, "range_in_decades": 1.8, "log10_of_D_at_the_edge": {"HSE06": -20.6, "DD-PBE0": -34.5, "HISS": -28.2, "HSE06, relaxed": -21.3}}, "300 °C": {"log10_of_D_in_cm²/s": {"r²SCAN": -13.9, "DD-PBE0": -15.0, "HISS": -15.6}}, "400 °C": {"log10_of_D_in_cm²/s": {"r²SCAN": -11.8, "HSE06": -11.9, "DD-PBE0": -12.8, "HISS": -13.4, "HSE06, relaxed": -11.9}, "range_in_decades": 1.6, "log10_of_D_at_the_edge": {"r²SCAN": -11.9, "HSE06": -14.4, "DD-PBE0": -24.2, "HISS": -20.0, "HSE06, relaxed": -14.8}}}, "Arrhenius_fit_of_D": {"log10_of_D0_in_cm²/s": {"r²SCAN": 0.4, "HSE06": 0.2, "DD-PBE0": -0.1, "HISS": -0.9, "HSE06, relaxed": 0.3}}, "notes": ["The defect was undone at 66 minima of charge +2, and gains of up to 0.27 eV were added back at 36 of all 530.", "In relaxed HSE06 the barrier rests on a top that has only its HSE06 single point, moved as the others' were.", "At 1 of the converged sites and tops the run in relaxed HSE06 failed or moved away, so the HSE06 single point stands in, plus the others' mean change on relaxing."], "run_times": ["rough r²SCAN relaxations of a search, in our DFT code, 257 runs (168 atoms): 41 to 1,837 s each on 4 vCPUs (AMD EPYC, Intel Xeon).", "rough r²SCAN searches for saddles, from guesses or nudged elastic bands, with their descents, in our DFT code, 347 runs (167 atoms): 113 to 6,148 s each on 4 vCPUs (AMD EPYC, Intel Xeon).", "rough r²SCAN nudged elastic bands with twice the images, and their saddles and descents, in our DFT code, 3 runs (167 atoms): 334 to 1,832 s each on 8 vCPUs (AMD EPYC, Intel Xeon).", "r²SCAN relaxation and single point, in our DFT code, 2 runs (167 atoms): 242 to 430 s each on 8 vCPUs (AMD EPYC, Intel Xeon).", "single points in HSE06, DD-PBE0, HISS, with the search for lower states, in our DFT code, 6 runs (167 atoms): 715 to 2,100 s each on 16 vCPUs (AMD EPYC, Intel Xeon).", "HSE06 relaxation and single point, in our DFT code, 2 runs (167 atoms): 28 to 29 s each on one H100.", "the whole cell's rough r²SCAN force constants, by finite differences, in our DFT code, 13 runs (167 atoms): 136 to 176 s each on one H100.", "r²SCAN saddle search and single point, in our DFT code, 11 runs (167 atoms): 231 to 581 s each on 8 vCPUs (AMD EPYC, Intel Xeon).", "HSE06 saddle search and single point, in our DFT code, 5 runs (167 atoms): 1,132 to 6,154 s each on 16 vCPUs (AMD EPYC, Intel Xeon).", "single points in HSE06, DD-PBE0, HISS, with the search for lower states, in our DFT code, 7 runs (167 atoms): 43 to 66 s each on one H100.", "HSE06 saddle search and single point, in our DFT code, 6 runs (167 atoms): 32 to 39 s each on one H100.", "the molecule O₂ in each method, in our DFT code (2 atoms): 75 s on one H200."]}